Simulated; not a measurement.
{"material": "Ruddlesden–Popper Ca₂SnO₄, stress-free", "wanted": "its energy against competing phases", "series": ["Ruddlesden–Popper A₂SnO₄, stress-free: A changes", "Ruddlesden–Popper Ca₂MO₄, stress-free: M changes", "Ruddlesden–Popper Caₙ₊₁SnₙO₃ₙ₊₁, stress-free: n changes"], "method": "Plane-wave PAW DFT in VASP 6.6.1 (a patched build, r10), at 0 K and without spin, in a neutral periodic cell, Ca₈Sn₄O₁₆. It has a cutoff of 600 eV, mostly the GW potentials, a correction for Pulay stress, and 8 k-points, moved a quarter of a step off Γ. The learned potential PET-MAD searched for distortions from 34 shaken starts, and PBEsol relaxed its lowest minimum. Each functional relaxed the atoms and the lattice itself, and went on downhill wherever a vibration at Γ was unstable, alone or with a strain, whose stiffness was taken from the learned potential. So only distortions with this cell's period were tried. Each other phase has its own search and relaxations, in a cell and on a k-mesh of its own. HSE06's energies are for the r²SCAN+rVV10 structures, as PBEsol's on a fine k-mesh plus the hybrid's change from it on a coarse one.", "definitions": "A formula unit is that of the undoped host, Ca₂SnO₄, with its share of any added or missing atoms. Energies have no zero-point or thermal part, and no surfaces. A cell's framework is the bonds of the cations on Sn's sites, up to 1.3 times each one's mean length. The cell counts as its phase while it keeps most of the ideal framework's bonds, gains few others, and keeps roughly its shape, so it may be tilted, distorted, or rebuilt around a dopant. Coordinations are Hoppe's effective ones. Other compounds of these elements, which weren't tried, may lie lower.", "known_errors": ["These energies have no check against measurements for such oxides.", "In four cases, finer k-meshes moved these energies by up to 1.5 meV per formula unit (6% of that difference), and HSE06's by up to 4 meV (1% of that one).", "The learned potential slightly favours polar forms. Of the first 135 cells that were searched again from another seed, two ended lower, by 1 and 4 meV per formula unit. "], "a_formula_unit_could_split_into": {"perovskite CaSnO₃": 1.0, "rock-salt CaO": 1.0}, "its energy over the compounds into which it could split, in meV per formula unit": {"r²SCAN+rVV10": 168.9, "PBEsol": 75.2, "LDA": 153.0, "HSE06": 50.6, "methods_agree_on_the_sign": "yes"}, "each_phase_in_r²SCAN+rVV10": {"Ruddlesden–Popper": {"space_group": "Pbca", "a_b_c_A": [4.004, 4.004, 11.719], "volume_per_formula_unit_A3": 93.89, "mean_bond_A_and_coordination": {"Ca": [2.355, 5.4], "Sn": [2.071, 6.0]}, "framework's_bonds": {"ideal": 24, "lost": 0, "new": 0}, "largest_shift_from_an_ideal_site_A": 0.59, "HSE06_gap_eV": 4.85}, "perovskite CaSnO₃": {"space_group": "Pnma", "a_b_c_A": [3.949, 3.949, 3.936], "volume_per_formula_unit_A3": 61.37, "mean_bond_A_and_coordination": {"Ca": [2.429, 6.5], "Sn": [2.062, 6.0]}, "framework's_bonds": {"ideal": 24, "lost": 0, "new": 0}, "largest_shift_from_an_ideal_site_A": 0.62, "HSE06_gap_eV": 4.28}, "rock-salt CaO": {"space_group": "Fm-3m", "a_b_c_A": [4.777, 4.777, 4.777], "volume_per_formula_unit_A3": 27.25, "mean_bond_A_and_coordination": {"Ca": [2.388, 6.0]}, "framework's_bonds": {"ideal": 48, "lost": 0, "new": 0}, "largest_shift_from_an_ideal_site_A": 0.0, "HSE06_gap_eV": 5.34}}, "run_times": ["a search with the learned potential PET-MAD, 3 runs (16 to 28 atoms): 34 to 85 s each on 16 vCPUs (AMD EPYC, Intel Xeon).", "PBEsol permittivity and Born charges by perturbation theory in Quantum ESPRESSO (28 atoms): 1,547 s on 16 vCPUs (AMD EPYC).", "PBEsol forces on displaced atoms in Quantum ESPRESSO, 3 runs (28 atoms): 349 to 395 s each on 16 vCPUs (AMD EPYC)."]}